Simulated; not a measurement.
{"subject": "Diffusion of O along the Σ9 (221)[1-10] symmetric tilt boundary of Ag (fcc)", "series": ["Solutes and the host's own atoms diffusing along the Σ9 (221)[1-10] symmetric tilt boundary of Ag (fcc), in which the moving element changes", "Diffusion of O along grain boundaries of Ag (fcc), in which the boundary changes", "Diffusion of O along the Σ9 (221)[1-10] symmetric tilt boundary of metals, in which the host changes"], "method": "Plane-wave PAW r²SCAN, at a cutoff of 540 eV, with no spin–orbit coupling, zero-point energy, tunnelling or entropy. The periodic cell has 120 sites and one defect, 8.7 Å from its images. Its size is fixed, as are the atoms at its second boundary, 14.0 Å away. The perfect crystal's cell has 108 sites, and meshes that are about as dense. A learned potential proposed the defect's forms and the hops between them, some of several atoms at once, within about 4.5 Å of the boundary. An optimiser of ours then relaxed on r²SCAN's forces the forms that might be lowest, and the forms and saddles of the lowest routes, aiming at 0.03 eV/Å, on 5 k-points and with a Gaussian smearing of 0.25 eV. Those runs had no spin. Hops in which atoms pass from site to site in a ring round the cell were left out. Each relaxed hop was traced from end to end, in steps that move no atom by more than about 1 Å, so a short one may have no points but its ends and its top. No frequencies were calculated. Each energy is a single point on 28 k-points, with a search for lower electronic states, extrapolated from a smearing of 0.15 eV. There the program solves a few k-points and interpolates to the rest, and the search's trials take a coarser mesh. The other methods are such single points on r²SCAN's deciding structures, on 28 k-points, scaled to their own volume of Ag: PBEsol (510 eV, lengths × 0.9869) and RPBE (510 eV, lengths × 1.0255). Lengths, charges and moments are r²SCAN's. A route is a chain of hops that carries O on without end, at least partly along the named direction, and its migration barrier is its highest point over that defect's lowest form. Each activation energy counts from the lowest state in its own cell, so where the boundary binds the mover it can have a higher one than the crystal and still carry more. An activation energy adds the cost of forming that defect from the lowest state of O in the same cell, with the host's atoms taken from or given to the perfect crystal. O was made to travel only as an interstitial.", "known_errors": "In random cases without a gap, a second search, twice as hard and on another potential, changed the easiest direction's value by 0.03 eV on average (2% of the mean value), and by over 0.1 eV in 4 of 32, and the other direction's by 0.02 eV on average (1% of the mean value), and by over 0.1 eV in 3 of 32. In tests, mostly of metals' grain boundaries, a new search in a cell of about twice the area changed the easiest direction's value by 0.15 eV on average (8% of the mean value), and by over 0.1 eV in 7 of 12, and the other direction's by 0.13 eV on average (6% of the mean value), and by over 0.1 eV in 3 of 11. One ordered boundary or interface at 0 K isn't a real one, which is more disordered and has many routes.", "lab_check": "This sort missed its lab check, of activation energies in metals. Differences between guests in one metal were off by 0.41 eV, or 148% of their measured size. Differences between metals' self-diffusion were off by 0.50 eV, or 54% of their measured size. Most guests' measurements are of the triple product, which includes segregation, and were compared with the route's top over the guest in the perfect crystal. The median of three of our higher-energy boundaries stood for a polycrystal. Each was taken in its easiest direction, though a real polycrystal needs the harder ones too.", "clean_boundary": {"method": "r²SCAN", "crystal": "fcc", "sigma": 9, "disorientation_deg": 38.94, "energy_J_m2": 0.464, "excess_volume_A": 0.3, "work_of_separation_J_m2": 1.58, "roomiest_hole_radius_A": 2.25, "roomiest_hole_radius_in_the_bulk_A": 2.05, "repeat_in_coincidence_cells": 1, "found_by": "A search of 3,319 trials on interatomic potentials, ranked by the learned PET-MAD, varied the grains' slide, the boundary's number of atoms and its repeat, at the crystal's composition. r²SCAN relaxed the lowest candidates, and this is the lowest of those that ended soundly, or the simplest that ties with it."}, "in_the_perfect_crystal": [{"defect": "O on a site", "searched": {"PET-MAD": {"starts": 5, "forms": 1}, "r²SCAN": {"forms": 1}}, "forms": [{"form": "A", "O": {"neighbours_A": {"Ag": [2.29, 2.29, 2.31, 2.31]}, "next_atom_beyond_those_A": 3.04, "Voronoi_volume_A3": 16.0, "from_the_nearest_Ag_site_A": 1.06, "Bader_charge_e": -0.98}, "over_the_lowest_form_eV": {"r²SCAN": 0.0}}], "lowest_form_over_the_lowest_state_of_O_here_eV": {"r²SCAN": 0.38, "PBEsol": 0.25, "RPBE": 0.27}}, {"defect": "O as an interstitial", "searched": {"PET-MAD": {"starts": 23, "forms": 2, "paths": 8}, "r²SCAN": {"forms": 2, "paths": 1}}, "forms": [{"form": "A", "O": {"neighbours_A": {"Ag": [2.24, 2.25, 2.25, 2.25, 2.25, 2.25]}, "next_atom_beyond_those_A": 3.57, "Voronoi_volume_A3": 11.3, "Bader_charge_e": -1.06}, "over_the_lowest_form_eV": {"r²SCAN": 0.0}}, {"form": "B", "O": {"neighbours_A": {"Ag": [2.11, 2.11, 2.12, 2.12]}, "next_atom_beyond_those_A": 3.41, "Voronoi_volume_A3": 13.5, "Bader_charge_e": -1.02}, "over_the_lowest_form_eV": {"r²SCAN": 0.38}}], "lowest_form_over_the_lowest_state_of_O_here_eV": {"r²SCAN": 0.0, "PBEsol": 0.0, "RPBE": 0.0}, "main_hops": [{"hop": 1, "between_forms": ["A", "B"], "atoms_that_move_A": [["O", 1.78]], "O_at_the_top": {"neighbours_A": {"Ag": [2.1, 2.1, 2.11, 2.37]}, "next_atom_beyond_those_A": 2.85, "Voronoi_volume_A3": 12.8, "Bader_charge_e": -1.02}, "top_over_its_two_ends_eV": {"r²SCAN": [0.47, 0.09]}, "top_over_the_lowest_form_eV": {"r²SCAN": 0.47}}], "lowest_route_in_any_direction": {"hops_in_a_repeat": 2, "repeat_A": 2.9, "highest_hop": 1, "migration_barrier_eV": {"r²SCAN": 0.47, "PBEsol": 0.47, "RPBE": 0.36}}}], "at_the_boundary": [{"defect": "O on a site", "searched": {"PET-MAD": {"starts": 22, "forms": 8}, "r²SCAN": {"forms": 2}}, "forms": [{"form": "A", "O": {"height_A": 0.01, "neighbours_A": {"Ag": [2.3, 2.31, 2.33, 2.36, 2.37]}, "next_atom_beyond_those_A": 3.07, "Voronoi_volume_A3": 14.3, "from_the_nearest_Ag_site_A": 0.92, "Bader_charge_e": -1.01}, "host_atoms_well_off_their_sites": 1, "over_the_lowest_form_eV": {"r²SCAN": 0.0}}], "lowest_form_over_the_lowest_state_of_O_here_eV": {"r²SCAN": 0.39, "PBEsol": 0.42, "RPBE": 0.27}}, {"defect": "O as an interstitial", "searched": {"PET-MAD": {"starts": 70, "forms": 16, "paths": 142}, "r²SCAN": {"forms": 7, "paths": 7, "further_tops_looked_at": 7}}, "forms": [{"form": "A", "O": {"height_A": 0.57, "neighbours_A": {"Ag": [2.28, 2.37, 2.4, 2.41, 2.44, 2.48, 2.76, 2.8]}, "next_atom_beyond_those_A": 3.62, "Voronoi_volume_A3": 13.1, "Bader_charge_e": -1.02}, "over_the_lowest_form_eV": {"r²SCAN": 0.0}}, {"form": "B", "O": {"height_A": 1.95, "neighbours_A": {"Ag": [2.24, 2.29, 2.31, 2.34, 2.36]}, "next_atom_beyond_those_A": 2.98, "Voronoi_volume_A3": 13.3, "Bader_charge_e": -1.01}, "host_atoms_well_off_their_sites": 1, "over_the_lowest_form_eV": {"r²SCAN": 0.48}}, {"form": "C", "O": {"height_A": 2.23, "neighbours_A": {"Ag": [2.24, 2.27, 2.28, 2.29, 2.3]}, "next_atom_beyond_those_A": 2.73, "Voronoi_volume_A3": 12.9, "Bader_charge_e": -1.02}, "over_the_lowest_form_eV": {"r²SCAN": 0.51}}, {"form": "D", "O": {"height_A": 3.32, "neighbours_A": {"Ag": [2.25, 2.29, 2.31, 2.34, 2.39]}, "next_atom_beyond_those_A": 2.93, "Voronoi_volume_A3": 13.5, "Bader_charge_e": -1.01}, "host_atoms_well_off_their_sites": 1, "over_the_lowest_form_eV": {"r²SCAN": 0.53}}, {"form": "E", "O": {"height_A": 3.05, "neighbours_A": {"Ag": [2.22, 2.22, 2.23, 2.25, 2.31, 2.31]}, "next_atom_beyond_those_A": 3.39, "Voronoi_volume_A3": 11.5, "Bader_charge_e": -1.06}, "over_the_lowest_form_eV": {"r²SCAN": 0.55}}, {"form": "F", "O": {"height_A": 1.88, "neighbours_A": {"Ag": [2.2, 2.2, 2.22, 2.23, 2.26, 2.26]}, "next_atom_beyond_those_A": 3.53, "Voronoi_volume_A3": 11.1, "Bader_charge_e": -1.06}, "over_the_lowest_form_eV": {"r²SCAN": 0.75}}], "lowest_form_over_the_lowest_state_of_O_here_eV": {"r²SCAN": 0.0, "PBEsol": 0.0, "RPBE": 0.0}, "main_hops": [{"hop": 1, "between_forms": ["A", "A"], "atoms_that_move_A": [["O", 2.9]], "O_at_the_top": {"height_A": 0.78, "neighbours_A": {"Ag": [2.22, 2.23, 2.28, 2.3, 2.6, 2.69]}, "next_atom_beyond_those_A": 3.12, "Voronoi_volume_A3": 14.0, "Bader_charge_e": -1.02}, "top_over_its_two_ends_eV": {"r²SCAN": [0.17, 0.17]}, "top_over_the_lowest_form_eV": {"r²SCAN": 0.17}}, {"hop": 2, "between_forms": ["E", "D"], "atoms_that_move_A": [["O", 2.27], ["Ag", 1.37]], "O_at_the_top": {"height_A": 3.16, "neighbours_A": {"Ag": [2.18, 2.23, 2.24, 2.43, 2.47]}, "next_atom_beyond_those_A": 2.85, "Voronoi_volume_A3": 13.7, "Bader_charge_e": -1.01}, "top_over_its_two_ends_eV": {"r²SCAN": [0.23, 0.25]}, "top_over_the_lowest_form_eV": {"r²SCAN": 0.78}}, {"hop": 3, "between_forms": ["E", "C"], "atoms_that_move_A": [["O", 2.48]], "O_at_the_top": {"height_A": 2.94, "neighbours_A": {"Ag": [2.16, 2.18, 2.22, 2.51, 2.52, 2.63]}, "next_atom_beyond_those_A": 3.06, "Voronoi_volume_A3": 13.2, "Bader_charge_e": -1.02}, "top_over_its_two_ends_eV": {"r²SCAN": [0.24, 0.28]}, "top_over_the_lowest_form_eV": {"r²SCAN": 0.79}}, {"hop": 4, "between_forms": ["F", "B"], "atoms_that_move_A": [["O", 2.31], ["Ag", 1.14]], "O_at_the_top": {"height_A": 1.87, "neighbours_A": {"Ag": [2.21, 2.21, 2.22, 2.24, 2.27, 2.55]}, "next_atom_beyond_those_A": 3.18, "Voronoi_volume_A3": 12.2, "Bader_charge_e": -1.04}, "top_over_its_two_ends_eV": {"r²SCAN": [0.04, 0.31]}, "top_over_the_lowest_form_eV": {"r²SCAN": 0.79}}, {"hop": 5, "between_forms": ["F", "D"], "atoms_that_move_A": [["O", 2.3], ["Ag", 1.33]], "O_at_the_top": {"height_A": 2.02, "neighbours_A": {"Ag": [2.2, 2.22, 2.22, 2.27, 2.27, 2.32]}, "next_atom_beyond_those_A": 3.37, "Voronoi_volume_A3": 11.9, "Bader_charge_e": -1.04}, "top_over_its_two_ends_eV": {"r²SCAN": [0.15, 0.38]}, "top_over_the_lowest_form_eV": {"r²SCAN": 0.9}}], "lowest_route_along_[1-10]": {"hops_in_a_repeat": 1, "repeat_A": {"[1-10]": 2.9, "[11-4]": 0.0}, "highest_hop": 1, "migration_barrier_eV": {"r²SCAN": 0.17, "PBEsol": 0.18, "RPBE": 0.12}}, "lowest_route_along_[11-4]": {"hops_in_a_repeat": 5, "repeat_A": {"[1-10]": 2.9, "[11-4]": 8.71}, "highest_hop": 5, "migration_barrier_eV": {"r²SCAN": 0.9, "PBEsol": 1.13, "RPBE": 0.72}}}], "result": {"in the perfect crystal": {"carried_in_r²SCAN_by": "O as an interstitial", "activation_energy_eV": {"r²SCAN": 0.47, "PBEsol": 0.47, "RPBE": 0.36}}, "along [1-10]": {"carried_in_r²SCAN_by": "O as an interstitial", "activation_energy_eV": {"r²SCAN": 0.17, "PBEsol": 0.18, "RPBE": 0.12}}, "along [11-4]": {"carried_in_r²SCAN_by": "O as an interstitial", "activation_energy_eV": {"r²SCAN": 0.9, "PBEsol": 1.13, "RPBE": 0.72}}, "segregation_energy_eV_negative_if_bound": {"r²SCAN": -0.66, "PBEsol": -0.89, "RPBE": -0.53}, "easiest_top_over_the_lowest_state_in_the_perfect_crystal_eV": {"r²SCAN": -0.49, "PBEsol": -0.7, "RPBE": -0.41}, "easiest_direction_less_the_perfect_crystal_eV": {"r²SCAN": -0.3, "PBEsol": -0.29, "RPBE": -0.24}, "agreement": "The methods agree on the sign. In r²SCAN, PBEsol and RPBE the activation energy is lower along the boundary. They span 0.06 eV, or 20% of the largest.", "with_the_segregation_energy_counted": {"about": "That difference plus the segregation energy is the change in the activation energy of the flux of O, while it's dilute and in equilibrium with the perfect crystal. A strongly bound one soon fills its sites, and then gains less.", "easiest_direction_less_the_perfect_crystal_eV": {"r²SCAN": -0.96, "PBEsol": -1.18, "RPBE": -0.77}, "agreement": "The methods agree on the sign. In r²SCAN, PBEsol and RPBE that flux has a lower activation energy along the boundary. They span 0.41 eV, or 35% of the largest."}, "log10_rates": {"about": "The common logarithm of (kT/h) exp(−E/kT), per second, with that activation energy as E. The prefactor is assumed, and entropies and correlation are left out, so it may be off by a few powers of ten.", "at_100_C": {"easiest direction": {"r²SCAN": 10.6, "PBEsol": 10.5, "RPBE": 11.3, "spread": 0.8}, "perfect crystal": {"r²SCAN": 6.5, "PBEsol": 6.5, "RPBE": 8.0, "spread": 1.5}}, "at_400_C": {"easiest direction": {"r²SCAN": 11.9, "PBEsol": 11.8, "RPBE": 12.2, "spread": 0.4}, "perfect crystal": {"r²SCAN": 9.6, "PBEsol": 9.6, "RPBE": 10.5, "spread": 0.9}}}}, "structures": {"of": "O as an interstitial, at the boundary, relaxed in r²SCAN", "cell_A": [[8.7081, 0.0, 0.0], [0.0, 8.7081, 0.0], [0.0, 0.0, 27.9773]], "boundary_at_z_A": 13.99, "symbols": "Ag Ag Ag Ag Ag Ag Ag Ag Ag Ag Ag Ag Ag Ag Ag Ag Ag Ag Ag Ag Ag Ag Ag Ag Ag Ag Ag Ag Ag Ag Ag Ag Ag Ag Ag Ag Ag Ag Ag Ag Ag Ag Ag Ag Ag Ag Ag Ag Ag Ag Ag Ag Ag Ag Ag Ag Ag Ag Ag Ag Ag Ag Ag Ag Ag Ag Ag Ag Ag Ag Ag Ag Ag Ag Ag Ag Ag Ag Ag Ag Ag Ag Ag Ag Ag Ag Ag Ag Ag Ag Ag Ag Ag Ag Ag Ag Ag Ag Ag Ag Ag Ag Ag Ag Ag Ag Ag Ag Ag Ag Ag Ag Ag Ag Ag Ag Ag Ag Ag Ag O", "lowest_form_A": [[1.45, 1.01, 0.62], [0.0, 3.36, 1.22], [1.45, 5.84, 1.8], [0.0, 1.49, 26.17], [1.45, 7.72, 26.75], [0.0, 5.37, 27.36], [4.35, 1.01, 0.62], [2.9, 3.36, 1.22], [4.35, 5.84, 1.8], [2.9, 1.49, 26.17], [4.35, 7.72, 26.75], [2.9, 5.37, 27.36], [7.26, 1.01, 0.62], [5.8, 3.36, 1.22], [7.26, 5.84, 1.8], [5.8, 1.49, 26.17], [7.26, 7.72, 26.75], [5.8, 5.37, 27.36], [-0.0, 8.2, 2.53], [1.45, 1.92, 3.29], [-0.0, 4.37, 3.9], [1.45, 6.78, 4.57], [-0.0, 0.46, 5.3], [1.45, 2.91, 5.96], [-0.0, 5.33, 6.62], [1.45, 7.73, 7.33], [-0.0, 1.44, 8.01], [1.45, 3.88, 8.65], [-0.01, 6.29, 9.38], [1.45, 8.68, 10.07], [-0.01, 2.42, 10.68], [1.45, 4.81, 11.32], [-0.03, 7.24, 12.17], [1.44, 1.02, 12.76], [-0.02, 3.36, 13.37], [1.45, 7.78, 14.66], [-0.03, 5.36, 15.26], [1.45, 2.86, 15.8], [-0.01, 0.52, 16.55], [1.45, 6.8, 17.31], [-0.0, 4.34, 17.9], [1.45, 1.94, 18.59], [-0.0, 8.25, 19.32], [1.45, 5.8, 19.97], [-0.0, 3.38, 20.64], [1.45, 0.99, 21.35], [-0.0, 7.27, 22.02], [1.45, 4.82, 22.68], [-0.0, 2.43, 23.4], [1.45, 0.02, 24.08], [-0.0, 6.27, 24.69], [1.45, 3.84, 25.45], [2.9, 8.2, 2.53], [4.35, 1.92, 3.28], [2.9, 4.37, 3.9], [4.36, 6.78, 4.57], [2.9, 0.47, 5.3], [4.35, 2.9, 5.96], [2.9, 5.33, 6.62], [4.35, 7.73, 7.33], [2.9, 1.44, 8.01], [4.35, 3.88, 8.66], [2.9, 6.29, 9.38], [4.35, 8.68, 10.09], [2.9, 2.42, 10.68], [4.37, 4.86, 11.42], [2.93, 7.24, 12.17], [4.34, 1.01, 12.76], [2.92, 3.35, 13.37], [4.36, 7.73, 14.62], [2.93, 5.36, 15.25], [4.35, 2.88, 15.8], [2.9, 0.53, 16.55], [4.35, 6.8, 17.29], [2.9, 4.34, 17.9], [4.35, 1.94, 18.58], [2.9, 8.25, 19.32], [4.35, 5.8, 19.96], [2.9, 3.38, 20.64], [4.36, 0.99, 21.35], [2.9, 7.27, 22.02], [4.36, 4.83, 22.67], [2.9, 2.43, 23.4], [4.36, 0.02, 24.08], [2.9, 6.27, 24.69], [4.35, 3.84, 25.45], [5.8, 8.2, 2.53], [7.26, 1.92, 3.28], [5.8, 4.37, 3.9], [7.25, 6.78, 4.57], [5.8, 0.47, 5.3], [7.25, 2.9, 5.96], [5.8, 5.33, 6.63], [7.25, 7.73, 7.33], [5.8, 1.43, 8.03], [7.25, 3.88, 8.66], [5.8, 6.29, 9.38], [7.26, 8.67, 10.09], [5.8, 2.42, 10.69], [7.24, 4.86, 11.41], [5.8, 7.22, 12.2], [7.26, 1.01, 12.77], [5.8, 3.36, 13.36], [7.24, 7.73, 14.62], [5.8, 5.37, 15.21], [7.25, 2.88, 15.79], [5.8, 0.53, 16.55], [7.26, 6.8, 17.29], [5.8, 4.34, 17.9], [7.26, 1.94, 18.59], [5.8, 8.24, 19.31], [7.26, 5.8, 19.96], [5.8, 3.38, 20.63], [7.25, 0.99, 21.35], [5.8, 7.27, 22.02], [7.26, 4.83, 22.67], [5.81, 2.43, 23.4], [7.26, 0.02, 24.08], [5.8, 6.28, 24.69], [7.26, 3.84, 25.45], [1.42, 5.72, 13.42]], "top_of_the_easiest_route_A": [[1.45, 1.01, 0.62], [0.0, 3.36, 1.22], [1.45, 5.84, 1.8], [0.0, 1.49, 26.17], [1.45, 7.72, 26.75], [0.0, 5.37, 27.36], [4.35, 1.01, 0.62], [2.9, 3.36, 1.22], [4.35, 5.84, 1.8], [2.9, 1.49, 26.17], [4.35, 7.72, 26.75], [2.9, 5.37, 27.36], [7.26, 1.01, 0.62], [5.8, 3.36, 1.22], [7.26, 5.84, 1.8], [5.8, 1.49, 26.17], [7.26, 7.72, 26.75], [5.8, 5.37, 27.36], [-0.0, 8.2, 2.53], [1.44, 1.93, 3.29], [-0.01, 4.39, 3.9], [1.44, 6.79, 4.57], [-0.02, 0.49, 5.3], [1.43, 2.94, 5.96], [-0.02, 5.36, 6.63], [1.43, 7.76, 7.32], [-0.03, 1.49, 8.0], [1.42, 3.92, 8.68], [-0.04, 6.33, 9.38], [1.42, 8.75, 10.04], [-0.04, 2.46, 10.7], [1.37, 4.87, 11.38], [-0.02, 7.29, 12.13], [1.42, 1.02, 12.8], [-0.04, 3.36, 13.37], [1.47, 7.63, 14.58], [0.0, 5.32, 15.27], [1.44, 2.82, 15.81], [0.02, 0.46, 16.5], [1.46, 6.78, 17.31], [0.01, 4.3, 17.92], [1.46, 1.89, 18.58], [0.01, 8.22, 19.32], [1.46, 5.78, 19.98], [0.01, 3.35, 20.63], [1.46, 0.96, 21.35], [0.0, 7.25, 22.02], [1.45, 4.8, 22.68], [0.0, 2.41, 23.4], [1.45, 0.01, 24.08], [-0.0, 6.26, 24.69], [1.45, 3.84, 25.45], [2.9, 8.2, 2.53], [4.35, 1.93, 3.29], [2.89, 4.39, 3.9], [4.34, 6.8, 4.57], [2.89, 0.49, 5.3], [4.34, 2.94, 5.96], [2.88, 5.36, 6.63], [4.33, 7.77, 7.33], [2.88, 1.5, 8.0], [4.32, 3.92, 8.69], [2.87, 6.33, 9.37], [4.34, 8.76, 10.04], [2.87, 2.46, 10.71], [4.33, 4.91, 11.46], [2.93, 7.42, 12.04], [4.35, 1.03, 12.81], [2.9, 3.3, 13.4], [4.38, 7.66, 14.6], [2.94, 5.29, 15.39], [4.38, 2.82, 15.81], [2.91, 0.47, 16.51], [4.38, 6.78, 17.31], [2.91, 4.3, 17.95], [4.36, 1.89, 18.58], [2.91, 8.22, 19.32], [4.36, 5.78, 19.98], [2.91, 3.35, 20.64], [4.36, 0.96, 21.35], [2.91, 7.25, 22.02], [4.36, 4.81, 22.68], [2.9, 2.41, 23.4], [4.36, 0.01, 24.08], [2.9, 6.26, 24.69], [4.36, 3.84, 25.45], [5.8, 8.2, 2.53], [7.25, 1.93, 3.28], [5.8, 4.39, 3.9], [7.24, 6.79, 4.58], [5.79, 0.49, 5.3], [7.24, 2.94, 5.96], [5.78, 5.36, 6.64], [7.23, 7.76, 7.34], [5.78, 1.49, 8.01], [7.23, 3.92, 8.67], [5.77, 6.32, 9.4], [7.23, 8.75, 10.05], [5.77, 2.48, 10.71], [7.22, 4.91, 11.46], [5.81, 7.29, 12.15], [7.24, 1.01, 12.78], [5.8, 3.37, 13.38], [7.28, 7.65, 14.58], [5.83, 5.33, 15.26], [7.26, 2.83, 15.8], [5.82, 0.47, 16.52], [7.27, 6.77, 17.3], [5.81, 4.31, 17.91], [7.27, 1.9, 18.56], [5.82, 8.22, 19.32], [7.26, 5.78, 19.96], [5.81, 3.35, 20.63], [7.26, 0.97, 21.34], [5.81, 7.25, 22.02], [7.26, 4.81, 22.67], [5.81, 2.41, 23.4], [7.26, 0.01, 24.08], [5.81, 6.26, 24.69], [7.26, 3.84, 25.45], [2.53, 5.57, 13.21]]}, "run_times": ["search for forms and paths on the learned potential PET-MAD, 13 runs (108 to 121 atoms): 2 to 357 s each on 8 vCPUs (AMD EPYC, Intel Xeon).", "search for forms and paths on the learned potential PET-MAD (121 atoms): 1,163 s on 16 vCPUs (Intel Xeon).", "force constants on the learned potential PET-MAD, from which DFT's optimiser starts, 15 runs (120 to 121 atoms): 32 to 80 s each on 8 vCPUs (AMD EPYC, Intel Xeon).", "r²SCAN relaxations of forms, paths and saddles in the DFT code, 15 runs (120 to 121 atoms): 143 to 1,940 s each on 16 vCPUs (AMD EPYC 9755, Intel Xeon 6975P-C).", "r²SCAN single point, with a search for lower electronic states, in the DFT code, 3 runs (108 to 120 atoms): 299 to 1,165 s each on 16 vCPUs (AMD EPYC 9755, Intel Xeon 6975P-C).", "PBEsol stresses of the perfect crystal, for its lattice, in the DFT code (1 atoms): 7 s on 16 vCPUs (AMD EPYC).", "PBEsol single point, with a search for lower electronic states, in the DFT code, 2 runs (108 to 120 atoms): 161 to 497 s each on 16 vCPUs (AMD EPYC 9755, Intel Xeon 6975P-C).", "RPBE stresses of the perfect crystal, for its lattice, in the DFT code (1 atoms): 5 s on 16 vCPUs (AMD EPYC).", "RPBE single point, with a search for lower electronic states, in the DFT code, 2 runs (108 to 120 atoms): 190 to 572 s each on 16 vCPUs (AMD EPYC 9755, Intel Xeon 6975P-C).", "r²SCAN relaxations of forms, paths and saddles in the DFT code, 2 runs (121 atoms): 29 to 57 s each on one H100.", "r²SCAN single point, with a search for lower electronic states, in the DFT code, 15 runs (108 to 121 atoms): 46 to 61 s each on one H100.", "PBEsol single point, with a search for lower electronic states, in the DFT code, 7 runs (108 to 121 atoms): 23 to 27 s each on one H100.", "RPBE single point, with a search for lower electronic states, in the DFT code, 7 runs (108 to 121 atoms): 18 to 38 s each on one H100.", "r²SCAN relaxations of forms, paths and saddles in the DFT code, 4 runs (108 to 109 atoms): 285 to 956 s each on 8 vCPUs (Intel Xeon)."]}